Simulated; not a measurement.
{"formula": "CaSc3Pt4", "space_group": "P4/mmm", "property": "Bader charges", "method": {"name": "r²SCAN, with Bader's analysis of the density", "program": "our DFT code", "known_error": "In our tests on over 100 crystals, our DFT code's and VASP's mean charges of an element differed by 0.01 e in the median, and by about 0.3 e at most, in perchlorates, where our DFT code's match a calculation with all the electrons."}, "notes": ["A Bader charge is not an oxidation state: in a salt it's usually smaller, and in an alloy it also counts how the atoms share the space.", "Our own script averages the atoms' charges, and gives any maximum of the density on a bond between two like atoms of a non-metal or metalloid to those atoms.", "Electrons between the atoms, as in an electride, count as an atom's unless the density has a maximum there.", "The values leave out spin–orbit coupling."], "values": {"mean_charges_e": {"Ca": 1.37, "Sc": 1.68, "Pt": -1.6}, "mean_basin_volumes_Å3": {"Ca": 13.2, "Sc": 9.9, "Pt": 26.4}}, "structure": {"cell": {"a": 3.304, "c": 13.601}, "sites": [["Ca", "1a", 0, 0, 0], ["Sc", "1b", 0, 0, 0.5], ["Sc", "2g", 0, 0, 0.2584], ["Pt", "2h", 0.5, 0.5, 0.1526], ["Pt", "2h", 0.5, 0.5, 0.3839]], "relaxed_in": "r²SCAN", "starting_structure": "a guess, made by putting other elements into another crystal's structure, and relaxing or resizing it with learned potentials"}, "ground_state": {"method": "r²SCAN", "program": "our DFT code", "energy_above_hull_meV_per_atom": 0, "magnetic_order": "none"}, "run_times": {"this_property": ["Our DFT code, r²SCAN single point with Bader charges (8 atoms, 576 k-points): 21 s on 4 vCPUs (AMD EPYC)."]}}